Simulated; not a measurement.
{"formula": "Cu2CrTe4", "space_group": "I-42m", "property": "magnetocrystalline anisotropy and orbital moments", "method": {"name": "r²SCAN with spin–orbit coupling, in the projected form, by second variation, summed by tetrahedra", "program": "dft", "known_error": "On 20 ferromagnetic metals in our tests, given their measured structures and orders, it had the measured easy direction for 16 and the anisotropy constant within a factor of two for 10, but another order can reverse its sign. r²SCAN has no unique form for spins that can tilt. On 60 random magnets with small cells, in the DFT code but with smearing, older PAW data and coarser k-meshes, the spin–orbit part in its multicollinear form, which we trust less, differed from the projected form's by a median of 21%, and had the other sign for 6. In the projected form, second variation came within 10% of self-consistent runs for 56 of the 58 of those that had both."}, "notes": ["In the calculated order, spins are opposed in half of the Cr–Cr pairs at 5.64 Å and in half at 7.04 Å. The real crystal's pattern can be another.", "The anisotropy is for 0 K, and includes the dipolar energy. We haven't tested the orbital moments against measurements.", "The remaining notes are on the crystal's structure and ground state.", "r²SCAN+rVV10 can give a metal moments that are too large, or that the real one lacks, and can choose the wrong order."], "caution": "The crystal's structure or ground state is in some doubt; see the notes after the results.", "structure": {"cell": {"a": 5.635, "c": 11.615}, "sites": [["Cu", "4c", 0, 0.5, 0], ["Cr", "2a", 0, 0, 0], ["Te", "8i", 0.2507, 0.2507, 0.1353]], "relaxed_in": "r²SCAN+rVV10", "starting_structure": "a guess, made by putting other elements into a structure that a learned potential had relaxed, and scaling its cell"}, "values": {"anisotropy_constant_MJ_per_m3": 3.77, "anisotropy_energy_meV_per_magnetic_atom": 4.3, "easy_axis": "c", "hard_axis": "b", "direction_is_clear_of_the_k_point_error": true, "orbital_moments_μB": {"spins along c": {"Cu": 0.003, "Cr": -0.011, "Te": 0.025}, "spins along a": {"Cu": 0.002, "Cr": -0.03, "Te": 0.023}}}, "ground_state": {"method": "r²SCAN+rVV10", "program": "dft", "energy_above_hull_meV_per_atom": 193, "magnetic_order": "antiferromagnetic"}, "notes_on_the_results": {"notes": ["Spin–orbit coupling is added to the collinear state by second variation. In r²SCAN the spin moments within atomic spheres are Cu ±0.14 and 0.00; Cr ±2.33; Te ±0.15 μB.", "The easiest direction is c. Spins along a cost 4.34 meV per magnetic atom more, and along b, the hardest, 6.86. The barrier between the first two is K = 3.77 MJ/m³, to within about 0.10 from the k-points and how they are summed. The order has less symmetry than the crystal, and this is for the domain whose spins are reversed by the shortest step along b and kept by that along a.", "In meV per magnetic atom, the energy along a less that along c is made of +4.58 from spin–orbit coupling in second variation with smearing, −0.24 from removing the smearing and +0.00 from the dipolar fields between the atoms (without a sample's shape). Half the change in each element's spin–orbit energy is Cu −0.06, Cr +0.08, Te +4.47. That splits what two elements cause together equally between them, and would add up to the first part if second order were exact.", "Orbital moments are means over a site's atoms, projected on orthogonalised (Löwdin) atomic orbitals, in second variation, and positive where parallel to the atom's spin.", "The dipolar part is summed over the spin density of the run without spin–orbit coupling. It leaves out each atom's field on itself, taking an atom to be all the points that lie nearest to it.", "In its projected form, r²SCAN sees the spin density only along the direction that is being tested, so a tilt of the spins away from that direction has no exchange field.", "The finest k-mesh has 1,080 points. The directions' energies are summed on it by tetrahedra, which have no smearing but converge more slowly with the k-mesh. The density, the spin and orbital moments and the elements' shares have a Gaussian smearing of 0.1 eV. The PAW data and the cutoff, of 528 eV, are the defaults of the DFT code.", "The remaining notes are on the crystal's structure and ground state.", "In its magnetic order, a distortion strains the crystal by up to 1.6% and shifts atoms by up to 0.02 Å, which is averaged out in the structure that is given."]}, "run_times": {"this_property": ["r²SCAN single point (14 atoms, 135 k-points, spin-polarised): 2.6 min on 8 vCPUs (Intel Xeon).", "NumPy and SciPy, dipolar sum over the spin density: 15 s on 8 vCPUs (Intel Xeon).", "r²SCAN single point with force-theorem magnetic anisotropy, continued from the converged state (14 atoms, 135 k-points, 1,080-point k-mesh for the non-self-consistent bands, spin-polarised): 23 min on 8 vCPUs (Intel Xeon).", "Together these used 3.4 vCPU-hours."]}}